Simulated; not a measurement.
{"material": "Pnnm In₄Se₃(010) on F-43m InP(110)", "family": "junctions of semiconductors and insulators", "design": {"substrate": "InP", "film": "In4Se3", "fit": 1}, "method": "One abrupt interface between two stoichiometric slabs in vacuum, at 0 K, with the film strained to the substrate. Indices are on the axes of each space group's standard setting. Each crystal was relaxed beforehand in r²SCAN+rVV10 in VASP. The learned potential PET-MAD ranked its faces and endings, and with D3 chose the arrangement, and but for magnetic metals and some other magnets set the film's thinning and inner displacements and each slab's far face, which DFT holds as they are. r²SCAN+rVV10 in our DFT code (PAW, 480 eV, dipole correction) relaxed up to 6 Å on each side of the interface, and the same atoms of each slab alone, for up to three pairs of endings. The values are those of the pair with the highest work of separation less the cost of its two cuts, which is the potential's less what the bare slabs gain in DFT. Band edges are those of the unstrained bulk crystals in HSE06, plus any spin–orbit shift from r²SCAN in VASP, lined up by the atoms' potentials in each slab's middle, and followed to the interface along any field there.", "check_against_measurements": {"summary": "The valence offsets were compared with published measurements on 103 pairs, whatever face was measured, and the conduction offsets on 40, many of them derived from measured gaps. They were 0.91 and 0.93 eV off (root mean square). Half of the valence offsets were within 0.38 eV, but 19 missed by over 1 eV, and the worst by 3.9 eV. Sorted afterwards, those with a face that is said to be made neutral by a partly filled plane, or with a warning of a field, did no better than predicting no change, and those with a gap of over 6 eV were about 1.2 eV off. The work and the dipole are unchecked. About a fifth of the library was added after this comparison: most of its magnets, ordered alloys and semimetals, every crystal of over 24 atoms, and those with Pr, Nd or a noble gas.", "properties": {"valence offset": {"bar": "missed, with a mean error in a change of 0.92 eV, against a bar of 0.35 and 1.76 for predicting no change", "least_change_taken_as_resolved": "0.95 eV"}, "conduction offset": {"bar": "missed, with a mean error in a change of 0.70 eV, against a bar of 0.35 and 1.42 for predicting no change", "least_change_taken_as_resolved": "0.95 eV"}}}, "known_limit": "Our DFT code often warns that a k-mesh, which is shifted off Γ, lacks the crystal's symmetry. For 107 bulk crystals with that warning, the HSE06 gaps were within 0.1 eV of VASP's. Its effect on the slabs is untested.", "warnings": ["Only those faces of In₄Se₃ that have small cells were tried, so it may have one of lower energy.", "Nothing tests how far the two crystals would react in time, or whether this interface could be grown. Other faces, endings or oxygen contents can give very different values."], "caution": "Some of these results are doubtful; see the notes after them.", "substrate": {"formula": "InP", "space_group": "F-43m", "lattice_lengths_A": [5.886, 5.886, 5.886], "face": "(110)", "cells_in_the_ending": 1, "outer_planes_before_relaxing": "InP, InP at 2.1 Å", "on_the_relaxed_bare_face": "each element's outermost atom lies at a depth of 0.0 Å for P and 0.7 Å for In", "hse06_gap_eV": 1.38, "r2scan_rvv10_gap_without_spin_orbit_coupling_eV": 1.06, "spin_orbit_coupling_included": true, "bare_ionisation_energy_eV": 5.62, "bare_electron_affinity_eV": 4.24}, "film": {"formula": "In4Se3", "space_group": "Pnnm", "lattice_lengths_A": [12.372, 15.444, 4.085], "face": "(010)", "cells_in_the_ending": 1, "outer_planes_before_relaxing": "InSe, In at 1.7 Å, Se at 2.6 Å", "on_the_relaxed_bare_face": "each element's outermost atom lies at a depth of 0.0 Å for Se and 0.3 Å for In", "note": "The lattice lengths are the unstrained crystal's, and the bare levels the strained film's.", "hse06_gap_eV": 0.62, "r2scan_rvv10_gap_without_spin_orbit_coupling_eV": 0.45, "spin_orbit_coupling_included": true, "bare_ionisation_energy_eV": 4.78, "bare_electron_affinity_eV": 4.16}, "fit": "1 cell of In₄Se₃(010) on 2 of InP(110), with [001] along [1-10], in 49.0 Å² and 86 atoms; the film is strained by +1.9% and −4.9% in the plane and +1.7% along its normal", "values": {"valence_offset_eV": 0.51, "conduction_offset_eV": -0.25, "work_of_separation_J_per_m2": 0.55, "shortest_distance_across_A": 2.63, "interface_dipole_eV": -0.32, "alignment": "straddling (type I), with the lower conduction edge in In₄Se₃ and the higher valence edge in In₄Se₃"}, "standard_errors": {}, "definitions": {"valence_offset_eV": "The film's valence edge less the substrate's.", "conduction_offset_eV": "The film's conduction edge less the substrate's.", "work_of_separation_J_per_m2": "The energy to part the interface into two relaxed slabs, with the film still strained.", "shortest_distance_across_A": "The shortest distance between an atom of the substrate and one of the film.", "interface_dipole_eV": "How far joining raises the film's levels against the substrate's, from where a common vacuum level puts them."}, "search": ["the learned potential PET-MAD, with D3's dispersion, relaxed 32 placings, and has a work of separation of 0.54 J/m² for this one", "InP ends, before relaxing and in one cell of its face, in InP, InP at 2.1 Å", "In₄Se₃ ends, before relaxing and in one cell of its face, in InSe, In at 1.7 Å, Se at 2.6 Å"], "other_endings": [], "bonding": "shortest distance across 2.63 Å (Se–In, the film's atom first); contacts within 1.17 times their covalent radii and 0.7 Å of both atoms' shortest: Se–In 2.0 per nm² at 2.63 Å, In–P 2.0 per nm² at 2.73 Å", "structure": {"cell_A": [[4.162, 0.0, 0.0], [0.0, 11.772, 0.0], [0.0, 0.0, 61.44]], "symbols": "In P In P In P In P In P In P In P In P In P In P In P In P In P In P In P In P In P In P In P In P In P In P In Se In Se In In Se Se In In Se In Se In In Se In Se In In Se Se In In Se In Se In In Se In Se In In Se Se In In Se In Se In", "substrate_atoms": 44, "positions_from_the_learned_potential_A": [[4.16, 11.35, 7.21], [2.08, 4.23, 6.55], [2.08, 2.93, 8.77], [0.0, 1.47, 8.87], [0.0, 11.75, 10.96], [2.08, 4.38, 10.9], [2.08, 2.94, 13.01], [0.0, 1.47, 13.01], [0.0, 0.0, 15.09], [2.08, 4.41, 15.09], [2.08, 2.94, 17.17], [0.0, 1.47, 17.17], [0.0, 0.0, 19.25], [2.08, 4.41, 19.25], [2.08, 2.94, 21.33], [0.0, 1.47, 21.33], [4.16, 0.01, 23.4], [2.08, 4.37, 23.45], [2.08, 2.96, 25.62], [4.16, 1.47, 25.48], [0.02, 11.61, 27.41], [2.08, 4.31, 27.83], [4.16, 5.47, 7.21], [2.08, 10.12, 6.55], [2.08, 8.82, 8.77], [0.0, 7.35, 8.87], [0.0, 5.87, 10.96], [2.08, 10.27, 10.9], [2.08, 8.83, 13.01], [0.0, 7.36, 13.01], [0.0, 5.89, 15.09], [2.08, 10.3, 15.09], [2.08, 8.83, 17.17], [0.0, 7.36, 17.17], [0.0, 5.89, 19.25], [2.08, 10.3, 19.25], [2.08, 8.83, 21.33], [0.0, 7.36, 21.33], [4.16, 5.85, 23.38], [2.08, 10.31, 23.4], [2.07, 8.83, 25.46], [4.15, 7.36, 25.45], [4.16, 5.57, 27.22], [2.09, 10.14, 27.65], [1.96, 3.87, 54.58], [1.96, 6.74, 54.89], [4.04, 6.96, 53.29], [4.05, 4.4, 52.28], [4.05, 8.26, 50.84], [1.96, 4.49, 50.5], [4.05, 1.05, 50.24], [1.97, 6.96, 49.6], [4.05, 10.47, 49.16], [1.97, 2.21, 48.94], [1.97, 10.23, 47.44], [4.04, 7.26, 47.14], [4.05, 4.41, 47.06], [1.96, 0.97, 46.48], [1.96, 4.33, 45.4], [4.04, 0.9, 44.82], [4.04, 9.82, 44.72], [1.97, 6.84, 44.44], [1.96, 2.91, 43.03], [4.05, 6.64, 42.72], [1.96, 10.12, 42.31], [4.04, 4.23, 41.71], [1.96, 0.76, 41.31], [4.05, 8.78, 41.0], [4.04, 0.96, 39.58], [1.96, 3.94, 39.29], [1.96, 6.79, 39.21], [4.04, 10.22, 38.63], [4.04, 6.87, 37.54], [1.96, 10.3, 36.96], [1.96, 1.37, 36.87], [4.04, 4.35, 36.59], [4.02, 8.09, 35.04], [1.96, 4.56, 34.88], [4.06, 0.93, 34.47], [1.95, 6.89, 33.76], [4.06, 10.29, 33.36], [1.98, 2.29, 33.31], [1.96, 10.27, 31.57], [2.01, 1.1, 30.84], [4.09, 1.62, 29.34], [1.01, 8.36, 29.41]], "relaxed_positions_A": [[4.16, 11.35, 7.21], [2.08, 4.23, 6.55], [2.08, 2.93, 8.77], [0.0, 1.47, 8.87], [0.0, 11.75, 10.96], [2.08, 4.38, 10.9], [2.08, 2.94, 13.01], [0.0, 1.47, 13.01], [0.0, 0.0, 15.09], [2.08, 4.41, 15.09], [2.08, 2.94, 17.17], [0.0, 1.47, 17.17], [0.0, 0.0, 19.25], [2.08, 4.41, 19.25], [2.08, 2.94, 21.33], [0.0, 1.47, 21.33], [4.16, 0.01, 23.4], [2.08, 4.37, 23.46], [2.08, 2.96, 25.64], [4.16, 1.46, 25.48], [0.02, 11.61, 27.43], [2.08, 4.31, 27.84], [4.16, 5.47, 7.21], [2.08, 10.12, 6.55], [2.08, 8.82, 8.77], [0.0, 7.35, 8.87], [0.0, 5.87, 10.96], [2.08, 10.27, 10.9], [2.08, 8.83, 13.01], [0.0, 7.36, 13.01], [0.0, 5.89, 15.09], [2.08, 10.3, 15.09], [2.08, 8.83, 17.17], [0.0, 7.36, 17.17], [0.0, 5.89, 19.25], [2.08, 10.3, 19.25], [2.08, 8.83, 21.33], [0.0, 7.36, 21.33], [4.16, 5.85, 23.38], [2.08, 10.31, 23.41], [2.07, 8.83, 25.48], [4.15, 7.37, 25.45], [4.17, 5.56, 27.21], [2.1, 10.14, 27.66], [1.97, 3.88, 54.58], [1.96, 6.75, 54.89], [4.04, 6.97, 53.29], [4.05, 4.4, 52.28], [4.05, 8.26, 50.83], [1.97, 4.49, 50.5], [4.05, 1.05, 50.24], [1.97, 6.96, 49.6], [4.05, 10.47, 49.16], [1.97, 2.22, 48.94], [1.97, 10.23, 47.44], [4.05, 7.26, 47.14], [4.05, 4.41, 47.06], [1.96, 0.97, 46.48], [1.97, 4.33, 45.4], [4.05, 0.9, 44.82], [4.05, 9.83, 44.72], [1.97, 6.85, 44.44], [1.97, 2.92, 43.03], [4.05, 6.65, 42.72], [1.97, 10.12, 42.31], [4.05, 4.23, 41.71], [1.96, 0.77, 41.31], [4.05, 8.79, 41.0], [4.04, 0.97, 39.58], [1.97, 3.94, 39.29], [1.96, 6.8, 39.21], [4.05, 10.22, 38.63], [4.04, 6.87, 37.54], [1.97, 10.3, 36.96], [1.97, 1.37, 36.87], [4.04, 4.36, 36.59], [4.02, 8.05, 35.03], [1.96, 4.55, 34.89], [4.06, 0.91, 34.46], [1.95, 6.86, 33.73], [4.07, 10.27, 33.37], [1.98, 2.28, 33.32], [1.96, 10.27, 31.56], [2.01, 1.11, 30.85], [4.1, 1.65, 29.35], [0.97, 8.43, 29.47]], "largest_force_eV_per_A": 0.037}, "notes_on_the_results": {"warnings": ["The joined cell has rearranged, moving an atom of In in In₄Se₃ by 1.8 Å, and another search could end elsewhere."]}, "run_times": ["structure search with the learned potential PET-MAD and D3 (86 atoms): 344 s on 16 vCPUs (AMD EPYC).", "r²SCAN+rVV10 potentials and edges of a bulk crystal in our DFT code, 2 runs (2 to 28 atoms): 11 to 13 s each on 16 vCPUs (AMD EPYC, Intel Xeon).", "HSE06 band edges of a bulk crystal in our DFT code (2 atoms): 19 s on 16 vCPUs (Intel Xeon).", "HSE06 band edges of a bulk crystal in our DFT code (28 atoms): 13 s on 60 vCPUs (AMD EPYC).", "r²SCAN+rVV10 relaxation of a slab in our DFT code, 3 runs (42 to 86 atoms): 52 to 155 s each on 16 vCPUs (AMD EPYC).", "r²SCAN+rVV10 single point of a slab in our DFT code, 3 runs (42 to 86 atoms): 23 to 91 s each on 16 vCPUs (AMD EPYC)."]}